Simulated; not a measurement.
{"film": "amorphous Ga–Zn oxide (Ga:Zn = 1:5)", "defect": "a doubly ionised oxygen vacancy", "series": "Oxygen vacancies in whole cells of amorphous In–Ga–Zn oxides, from film to film", "method": "Plane-wave PAW DFT in our DFT code, at the one k-point (¼, ¼, ¼) and at the film's own fixed lattice. r²SCAN found the structures, with the middle of a smooth cutoff at 330 eV in the searches and then at 540 eV. HSE06, DD-PBE0 and HISS are single points at those structures, at 510 eV. DD-PBE0 has 1/ε∞ = 0.288 of exact exchange, by the film's calculated ε∞, and HISS is a double range-separated hybrid. An even number of electrons was relaxed without spin, and then tested for a lower magnetic state in r²SCAN, but not in the hybrids. \"HSE06, relaxed\" has each structure converged again in HSE06. The search alone was at the k-point (½, ½, ½). A site is named by the metals about its O in the perfect film. A vacancy's site is the O's place that is left over when all O are matched to those by the least movement. The vacancy was relaxed at every O, and again with each near O halfway into it. Further starts came from a learned potential, which relaxed nine hard shakes at every O, and annealed the 16 lowest sites for 16 ps at up to 900 K. The neutral vacancy was relaxed at every O and about the lowest ionised forms, with metals drawn together, but had no anneal of its own, which may raise the level. A neutral form counts only if it keeps its electrons, though one that gives them to the conduction band may lie lower. A minimum or a hop wasn't kept if its atoms that move over 0.5 Å (16 or more, for a neutral form) form a chain across the cell, and so join their own images. A glass can relax for good when it's disturbed. So at low or limiting minima the defect was undone and the film relaxed, and any gain of over 0.05 eV was added back there, and at each minimum that is nearer to that film than to the first. That test can miss a gain, so a low site may still owe some of its depth to one. It can also find a gain that a form hadn't taken, which puts that form too high. A vacancy's O was put back in its own place and in other holes, 24 of them for the lowest sites. Hops between those minima were then tried in rounds, the likeliest to carry the flow first, by nudged elastic bands, and each saddle was converged and relaxed down both sides. It gets the lesser of their gains, and lies no lower than either. A converged elastic band also joins its own ends, at its top, and a low one that failed to was run longer, with twice the images. A band can step over a narrow saddle or a gain, or pass through a minimum or a hop that spans the cell, and so may join its ends too low. A minimum's chain across the cell was counted from the first film. But once the search had ended, up to two refused minima of charge +2 were tested further, if they lay over 0.05 eV under the lowest and had no chain as counted from a film that had relaxed for good. Each was kept if it stayed that low after more tests for a gain, and also after allowing for its change against plain vacancies in a cell four times as large. A gain that those tests found was also added back at any kept minimum that is nearer to its film than to every earlier one. The long-range barrier is the top of the lowest way that was found from a site to its own periodic image, over the cell's lowest site, without the zero-point energy. The diffusivity D is that of one defect in equilibrium on the whole periodic network, as the mean of three axes. The search aims at the lowest way in any direction, so D is often that of one channel, which repeats from cell to cell. Rates are from harmonic transition-state theory with quantum modes and no thermal expansion, times Skodje and Truhlar's tunnelling factor for a parabolic barrier. A prefactor is one saddle's rate divided by exp(−barrier/kT), so it includes the zero-point energy, which the barrier leaves out. Every method's rate has r²SCAN's prefactor, in which any other mode within 15 cm⁻¹ of zero counts as 15. The modes are the whole cell's, at the search's settings. A site's share of the time includes its vibrations' free energy, and a rate from the lowest site counts only for that site's share. Only the sites and saddles that matter most were converged at 540 eV, and have their own hybrids and modes. The rest keep the search's energies, moved as those moved on average, though a hybrid can reorder them by a few tenths of an eV. A linear fit of ours, of the hybrids' energies to interatomic distances, then picked any further minima of charge +2 that a hybrid might put under the lowest, and up to three of those were converged too. One was passed over if it lay in another relaxed film, or if its own or a neighbour's undoing showed a gain in r²SCAN, or by that fit one of over half its depth in a hybrid. No value is the fit's. It also picked saddles to converge, where their assumed heights made a hybrid's way across seem too low or too high. A step's free energy is never taken as lower than that of either end. Where unconverged minima more than halved D in that way, the weightiest were converged too. A missed hop would make D too low, and a missed deeper site too high. A real film also has rarer and deeper sites than one cell, and other defects that trap, so fewer defects should move more slowly there. A formation energy has the Fermi level at the same method's conduction edge, with the atoms at rest, counts O from ½O₂ and H from ½H₂, and has Kumagai and Oba's correction for a charge's images, as the mean over the cell's converged structures at that charge. The level is the Fermi level at which the lowest forms that were found at the two charges tie, wherever they lie in the cell. It's counted from that edge, so one in the gap is negative. D is the vacancy's, as the net flow of O that it carries, and not a tracer's. D at the edge is for the Fermi level at the conduction edge, if the ionised vacancy freely becomes the cell's lowest neutral one, which is assumed not to move. That one's hops would raise it, and a lower neutral form would lower it. It leaves out the charge +1, and the change in vibrations between those two. In, Ga and Zn count as bonded to O within 2.65, 2.35 and 2.5 Å, and to H within 2.45, 2.2 and 2.25. A bond to O is broken or made if it passes that by 0.15 Å on both sides.", "film's_making": "The film is modelled by 7 cubic, periodic and stoichiometric cells of 150 atoms, with no surface and no hydrogen of their own. A learned potential cooled each from a melt, at 30 K/ps from 1,900 to 700 K, at no pressure. Most compositions were cooled more slowly, but those like this one then tend to crystallise. 1 more of this film's cells was dropped for beginning to crystallise. r²SCAN relaxed the cells to zero pressure, though a cube keeps a shear stress of about 1 GPa, and aged them: it put a vacancy (neutral, and +2) or a proton at each O, or a hydride beside each metal atom, relaxed, undid that and relaxed again, and kept any form that was over 0.04 eV lower with no O–O or metal–metal bond. A wider search can still find lower ones. A sputtered or ALD film isn't made so, and its structure may differ.", "known_errors": "An ionised vacancy's change fills much of so small a cell, so one cell's figures are rough. In six cells of different compositions, r²SCAN's search went on with more starts at every O, about 65% more hops and a longer anneal at 1,000 K. That found a lower way across in three, by 0.10 to 0.32 eV, and moved the barrier by 0.13 eV (root mean square; 9%) and D at 300 °C by 0.9 of a decade. In 12 cells the lowest site and the two weightiest saddles were converged again in a cell eight times as large, in r²SCAN at the lower cutoff and with no new search. The heights of 19 saddles moved by 0.27 eV (root mean square; 19% of the mean barrier), and by up to 0.8, while 5 didn't converge. None of those cells was of lowered density. A minimum that is nearer to several relaxed films than to the first takes the greatest of their gains, which may be too much. At the search's own sites every method takes r²SCAN's gain, which the lowest has in about a third of the cells. Some of a site's depth in a hybrid may be a gain of the film's that r²SCAN lacks. The remaining tests were of single hops in such films. At the full cutoff and with opposite finite differences, 12 hops' r²SCAN prefactors moved by 0.08 of a decade (root mean square; 20%), but the harmonic approximation itself wasn't tested. At the same structures, 31 r²SCAN barriers differed in VASP by 0.05 eV (root mean square; 6%). Against the RPA at the same structures, 36 barriers of defects with H were on average 12% lower in r²SCAN, and 7 to 8% in HSE06 and DD-PBE0, while HISS's scattered by 12%. For 24 of bare vacancies, the root mean square difference was 5% in HSE06 and DD-PBE0, 10% in r²SCAN and 14% in HISS.", "lab_check": "We found no measured barrier or rate that is known to be this defect's, so these values are unchecked. Models of films' anneals and transistors' drift that were built on like calculations have missed their tests against measurements.", "cell": {"name": "cell 7", "atoms": "Ga12 Zn60 O78", "side_Å": 12.29, "film's_density_g/cm³": 5.27, "defects_per_cm³": "5e+20"}, "search": "595 relaxations and 630 tried hops gave 501 minima and 267 saddles that were kept. Of those, 8 sites and 12 tops were converged at 540 eV and kept, which in r²SCAN at 300 °C have 100% of the defect's time and 52% of the resistance. The main ones are given.", "lowest_sites": [{"site": "O 114 (Zn4)", "film's_change": {"furthest_move": "Zn by 1.75 Å", "move_over_0.5_Å": "12 Zn, 10 O and 1 Ga", "bonds_broken": "1 Ga–O and 9 Zn–O", "bonds_made": "1 Ga–O and 13 Zn–O"}, "over_the_lowest_eV": {"r²SCAN": 0.0, "HSE06": 0.0, "DD-PBE0": 0.0, "HISS": 0.12, "HSE06, relaxed": 0.0}, "share_of_the_defect's_time_in_r²SCAN": {"100 °C": "99%", "400 °C": "88%"}, "notes": ["The site and the change that are given are counted from the first film, by which this form spans the cell. It lies nearer to a film that has itself relaxed, in which it's the vacancy of an O on Zn4, 3.2 Å from that site, and moves 4 atoms by over 0.5 Å. It was kept after the search had ended, so no hop from it or neutral form about it was tried, and the barrier and D take the search's way across, which wasn't sought in its own film.", "In r²SCAN at the search's settings it lies 0.12 eV (9% of the long-range barrier) under the lowest site that the search kept. Relaxed again in a cell four times as large, where its form may change, it falls by 0.05 eV (3%) against plain vacancies, which isn't included.", "Its own film has gained 0.58 eV in the search's r²SCAN, and at the higher cutoffs 0.57 eV in r²SCAN, 0.63 eV in HSE06, 0.69 eV in DD-PBE0 and 0.92 eV in HISS. Each method had its own gain added back, with HSE06's for relaxed HSE06. A further 0.51 eV was added in every method, for a lower film that its own or another minimum's test found. For D that gain is a free energy, with both films' vibrations, and is never under zero. The search's own sites lack those corrections, so their shares of the time don't quite compare, and for D at the edge the neutral form has the vibrations of the lowest of them."]}, {"site": "O 75 (Zn4)", "film's_change": {"furthest_move": "Zn by 1.87 Å", "move_over_0.5_Å": "5 Zn, 5 O and 1 Ga", "bonds_broken": "1 Ga–O and 5 Zn–O", "bonds_made": "1 Ga–O and 7 Zn–O"}, "over_the_lowest_eV": {"r²SCAN": 0.12, "HSE06": 0.07, "DD-PBE0": 0.04, "HISS": 0.0, "HSE06, relaxed": 0.08}, "share_of_the_defect's_time_in_r²SCAN": {"100 °C": "1%", "400 °C": "9%"}, "notes": ["Here or in a minimum beside it the film itself has relaxed for good, for which 0.42 eV, from the search, was added to every method's energy."]}], "lowest_way_across_in_r²SCAN": {"steps": 9, "sites": "O 74 (Zn3), O 123 (Zn5), O 134 (Zn4), O 75 (Zn4), O 92 (GaZn3), O 74 (Zn3)"}, "limiting_steps": [{"step": "the film rearranges about the defect", "top": "a saddle", "sites": ["Zn3"], "O_moves_Å": 1.85, "film's_change": {"furthest_move": "O by 1.85 Å", "move_over_0.5_Å": "3 O and 1 Ga", "bonds_broken": "3 Zn–O", "bonds_made": "1 Zn–O"}, "moving_O's_metals": "Ga at 1.85 Å (4 O), Zn at 1.86 Å (4 O), Zn at 2.00 Å (4 O)", "atoms_within_3.5_Å_of_the_moving_O_xyz": "O 0.00 0.00 0.00; Ga -1.64 0.84 0.19; Zn 1.65 0.76 0.41; Zn -0.71 -0.98 -1.60; O -2.35 -0.73 -0.58; O -1.24 1.86 1.74; Zn -0.68 -2.10 1.98; O 1.75 0.51 2.40; Zn -0.07 0.89 2.99; O -1.17 0.34 -2.96; O 0.56 -2.14 -2.35; O 1.73 2.76 0.62; O 3.30 0.38 -0.51", "imaginary_wavenumber_cm⁻¹": 73, "over_the_lowest_site_eV": {"r²SCAN": 1.38, "HSE06": 1.46, "DD-PBE0": 1.46, "HISS": 1.55, "HSE06, relaxed": 1.46}, "prefactor_from_r²SCAN's_lowest_site_THz": {"100 °C": 0.2, "200 °C": 0.27, "300 °C": 0.31, "400 °C": 0.33}, "share_of_the_network's_resistance_in_r²SCAN": {"100 °C": "30%", "400 °C": "9%"}}, {"step": "the film rearranges about the defect", "top": "a saddle", "sites": ["Zn3"], "O_moves_Å": 1.85, "film's_change": {"furthest_move": "O by 1.85 Å", "move_over_0.5_Å": "4 O and 1 Ga", "bonds_broken": "2 Zn–O", "bonds_made": "3 Zn–O"}, "moving_O's_metals": "Ga at 1.85 Å (4 O), Zn at 1.86 Å (4 O), Zn at 2.01 Å (4 O)", "atoms_within_3.5_Å_of_the_moving_O_xyz": "O 0.00 0.00 0.00; Ga -1.64 0.84 0.17; Zn 1.65 0.77 0.41; Zn -0.69 -0.98 -1.61; O -2.35 -0.72 -0.62; O -1.26 1.87 1.72; Zn -0.66 -2.10 1.97; O 1.73 0.54 2.40; Zn -0.08 0.92 2.99; O -1.16 0.35 -2.97; O 0.60 -2.12 -2.36; O 1.75 2.77 0.61; O 3.30 0.37 -0.52", "imaginary_wavenumber_cm⁻¹": 71, "over_the_lowest_site_eV": {"r²SCAN": 1.4, "HSE06": 1.48, "DD-PBE0": 1.49, "HSE06, relaxed": 1.48}, "prefactor_from_r²SCAN's_lowest_site_THz": {"100 °C": 0.31, "200 °C": 0.41, "300 °C": 0.48, "400 °C": 0.52}, "share_of_the_network's_resistance_in_r²SCAN": {"100 °C": "28%", "400 °C": "11%"}}, {"step": "the film rearranges about the defect", "top": "a saddle", "sites": ["Zn3"], "O_moves_Å": 1.74, "film's_change": {"furthest_move": "O by 1.74 Å", "move_over_0.5_Å": "3 O and 1 Ga", "bonds_broken": "1 Zn–O", "bonds_made": "2 Zn–O"}, "moving_O's_metals": "Ga at 1.85 Å (4 O), Zn at 1.86 Å (4 O), Zn at 2.00 Å (4 O)", "imaginary_wavenumber_cm⁻¹": 73, "over_the_lowest_site_eV": {"HSE06": 1.6, "DD-PBE0": 1.61, "HISS": 1.68, "HSE06, relaxed": 1.6}, "prefactor_from_r²SCAN's_lowest_site_THz": {"100 °C": 1.8, "200 °C": 2.4, "300 °C": 2.7, "400 °C": 3.0}, "share_of_the_network's_resistance_in_r²SCAN": {"100 °C": "6%", "400 °C": "10%"}}, {"step": "the film rearranges about the defect", "top": "a saddle", "sites": ["GaZn3", "Zn3"], "O_moves_Å": 0.97, "film's_change": {"furthest_move": "O by 0.97 Å", "move_over_0.5_Å": "1 O, 1 Ga and 1 Zn", "bonds_broken": "1 Ga–O and 1 Zn–O", "bonds_made": "1 Zn–O"}, "moving_O's_metals": "Zn at 1.91 Å (4 O), Zn at 1.92 Å (4 O), Zn at 1.93 Å (4 O)", "atoms_within_3.5_Å_of_the_moving_O_xyz": "O 0.00 0.00 0.00; Zn 0.29 -1.60 1.00; Zn -1.53 0.69 -0.94; Zn 1.15 1.04 -1.14; Zn 0.19 -1.32 -2.36; O -1.36 -1.36 1.99; Ga -0.62 0.14 2.84; O 1.86 -0.47 -2.19; O -0.29 1.97 -2.16; O -1.42 -0.42 -2.61; O -1.89 1.25 2.09; O 1.62 -2.74 0.36; O 0.99 -0.96 2.94; O 2.59 2.02 -0.32; Zn 2.65 -1.77 -0.93", "imaginary_wavenumber_cm⁻¹": 100, "over_the_lowest_site_eV": {"r²SCAN": 1.38, "HISS": 1.7}, "prefactor_from_r²SCAN's_lowest_site_THz": {"100 °C": 1.6, "200 °C": 1.9, "300 °C": 2.0, "400 °C": 2.1}, "share_of_the_network's_resistance_in_r²SCAN": {"100 °C": "4%", "400 °C": "2%"}, "sets_the_barrier_in": ["r²SCAN", "HSE06", "DD-PBE0", "HISS", "HSE06, relaxed"]}], "long-range_barrier_eV": {"r²SCAN": 1.38, "HISS": 1.7}, "its_range_across_methods": {"eV": 0.32, "percent_of_their_mean": 21}, "that_barrier_plus_the_lowest_site's_formation_energy_eV": {"r²SCAN": 3.5, "HSE06": 3.89, "DD-PBE0": 4.86, "HISS": 4.93, "HSE06, relaxed": 3.93}, "plainly_relaxed_vacancies_over_the_lowest_site_in_r²SCAN_eV": {"least": 0.31, "median": 1.79}, "level_(+2/0)_between_the_lowest_forms,_from_the_conduction_edge_eV": {"r²SCAN": 0.36, "HSE06": 0.15, "DD-PBE0": -0.28, "HISS": -0.1, "HSE06, relaxed": 0.13}, "diffusivity": {"100 °C": {"log10_of_D_in_cm²/s": {"r²SCAN": -21.2, "HSE06": -22.5, "DD-PBE0": -22.8, "HISS": -24.4, "HSE06, relaxed": -22.6}, "range_in_decades": 3.2, "log10_of_D_at_the_edge": {"r²SCAN": -21.2, "HSE06": -22.5, "DD-PBE0": -30.1, "HISS": -27.1, "HSE06, relaxed": -22.6}}, "200 °C": {"log10_of_D_in_cm²/s": {"r²SCAN": -17.0, "HSE06": -18.1, "DD-PBE0": -18.3, "HISS": -19.6, "HSE06, relaxed": -18.1}, "range_in_decades": 2.6, "log10_of_D_at_the_edge": {"r²SCAN": -17.0, "HSE06": -18.1, "DD-PBE0": -24.1, "HISS": -21.7, "HSE06, relaxed": -18.1}}, "300 °C": {"log10_of_D_in_cm²/s": {"r²SCAN": -14.2, "HSE06": -15.2, "DD-PBE0": -15.4, "HISS": -16.5, "HSE06, relaxed": -15.2}, "range_in_decades": 2.2, "log10_of_D_at_the_edge": {"r²SCAN": -14.2, "HSE06": -15.2, "HSE06, relaxed": -15.2}}, "400 °C": {"log10_of_D_in_cm²/s": {"r²SCAN": -12.3, "HSE06": -13.1, "DD-PBE0": -13.4, "HISS": -14.3, "HSE06, relaxed": -13.2}, "range_in_decades": 2.0, "log10_of_D_at_the_edge": {"r²SCAN": -12.3, "HSE06": -13.1, "DD-PBE0": -17.3, "HISS": -15.7, "HSE06, relaxed": -13.2}}}, "Arrhenius_fit_of_D": {"activation_energy_eV": {"r²SCAN": 1.49, "HISS": 1.69}, "log10_of_D0_in_cm²/s": {"r²SCAN": -1.2, "DD-PBE0": -1.6, "HISS": -1.6}}, "notes": ["The defect was undone at 45 minima of charge +2, and gains of up to 1.09 eV were added back at 70 of all 501. Without that, r²SCAN's barrier in the search would be 2.47 eV and not 1.38.", "At 1 of these sites and saddles the modes failed, or didn't suit a minimum or a saddle, so the others' stand in."], "run_times": ["rough r²SCAN relaxations of a search, in our DFT code, 193 runs (150 atoms): 7 to 38 s each on one H200.", "rough r²SCAN searches for saddles, from guesses or nudged elastic bands, with their descents, in our DFT code, 207 runs (149 atoms): 23 to 150 s each on one H200.", "rough r²SCAN relaxations of a search, in our DFT code, 2 runs (150 atoms): 16 to 17 s each on one H100.", "rough r²SCAN searches for saddles, from guesses or nudged elastic bands, with their descents, in our DFT code, 3 runs (149 atoms): 39 to 76 s each on one H100.", "rough r²SCAN relaxations of a search, in our DFT code, 24 runs (150 atoms): 60 to 1,090 s each on 4 vCPUs (AMD EPYC, Intel Xeon).", "rough r²SCAN relaxations of a search, in our DFT code, 84 runs (150 atoms): 59 to 666 s each on 8 vCPUs (AMD EPYC, Intel Xeon).", "rough r²SCAN relaxations in a cell four times as large, in our DFT code, 6 runs (599 to 600 atoms): 106 to 691 s each on 16 vCPUs (AMD EPYC, Intel Xeon).", "r²SCAN relaxation and single point, in our DFT code, 7 runs (149 atoms): 10 to 13 s each on one H200.", "single points in HSE06, DD-PBE0, HISS, with the search for lower states, in our DFT code, 19 runs (149 atoms): 32 to 47 s each on one H200.", "HSE06 relaxation and single point, in our DFT code, 7 runs (149 atoms): 17 to 22 s each on one H200.", "the whole cell's rough r²SCAN force constants, by finite differences, in our DFT code, 19 runs (149 atoms): 82 to 97 s each on one H200.", "r²SCAN saddle search and single point, in our DFT code, 12 runs (149 atoms): 11 to 17 s each on one H200.", "HSE06 saddle search and single point, in our DFT code, 12 runs (149 atoms): 18 to 34 s each on one H200.", "the molecule O₂ in each method, in our DFT code (2 atoms): 270 s on 8 vCPUs (AMD EPYC).", "r²SCAN relaxation and single point, in our DFT code, 2 runs (149 to 150 atoms): 188 to 425 s each on 8 vCPUs (AMD EPYC, Intel Xeon).", "single points in HSE06, DD-PBE0, HISS, with the search for lower states, in our DFT code, 2 runs (149 to 150 atoms): 39 s each on one H100.", "HSE06 relaxation and single point, in our DFT code (149 atoms): 18 s on one H100.", "the whole cell's rough r²SCAN force constants, by finite differences, in our DFT code, 3 runs (149 to 150 atoms): 112 to 117 s each on one H100."]}